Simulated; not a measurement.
{"formula": "HfV14W", "space_group": "Cmmm", "property": "magnetic ground state among collinear orders", "method": {"name": "r²SCAN", "program": "dft", "known_error": "On metals of V to Ni other than oxides and halides in our tests, it told rightly whether a magnet has a net moment or is an antiferromagnet in 82 of 96, made strong magnets' net moments 14% too large on average, and gave moments to 13 of 22 that have no magnetic order. Its competing phases and elements may have used any of our builds. Put on one zero, their energies agreed within 0.13 meV per atom in nine of ten, but about one magnetic run in fifty ended in another state."}, "notes": ["The moments are spins alone, and a site's is that within a sphere whose radius is about 0.4 of its atom's shortest bond.", "A label such as V1 counts that element's sites, in the structure's order.", "The values with spin–orbit coupling rest on a further run, with no atom moved and the spins started along c. All the others leave it out.", "Plain r²SCAN's moments in the antiferromagnetic metals that we tested were about right where the measured ones are large, but 1 to 2 μB too high where those are about 2 μB or less. Plain r²SCAN also gives moments, small or large, to many metals that have no magnetic order."], "caution": "Some of these results are doubtful; see the notes after them.", "values": {"magnetic_order": "antiferromagnetic", "kind_of_order_is_decided_in_this_method": true, "net_moment_μB_per_formula_unit": 0.0, "site_moments_μB": {"Hf": [0.06, -0.06], "V1": [0.55, -0.55], "V2": [0.88, -0.88], "V3": [1.2, -1.2], "V4": [0.4, -0.4], "V5": [0.68, -0.68], "V6": [0.85, -0.85, 0.81, -0.81]}, "with_spin_orbit": {"sizes_of_spin_moments_μB": {"V": {"from": 0.41, "to": 1.21}}}, "without_it_on_the_same_k_points": {"sizes_of_spin_moments_μB": {"V": {"from": 0.41, "to": 1.21}}}, "list_of_orders": [{"order": "the ground state's order (spins opposed in half of the V1–V6 pairs at 2.46 Å, half of the V2–V6 pairs at 2.54 Å and half of the V5–V6 pairs at 2.64 Å)", "energy_meV_per_magnetic_atom": -5.5}, {"order": "parallel spins (0.2 to 1.0 μB on only 11/12 of the V)", "energy_meV_per_magnetic_atom": 0}, {"order": "spins opposed in half of the V5–V6 pairs at 2.64 Å (0.5 to 0.9 μB on only 5/6 of the V)", "energy_meV_per_magnetic_atom": 0.9}]}, "structure": {"cell": {"a": 6.118, "b": 8.648, "c": 8.59}, "sites": [["Hf", "2a", 0, 0, 0], ["V", "2c", 0.5, 0, 0.5], ["V", "2d", 0, 0, 0.5], ["V", "4e", 0.25, 0.25, 0], ["V", "4f", 0.25, 0.25, 0.5], ["V", "8n", 0, 0.2472, 0.26], ["V", "8o", 0.2595, 0, 0.2625], ["W", "2b", 0.5, 0, 0]], "relaxed_in": "r²SCAN", "starting_structure": "a guess, made by putting other elements into a known structure and scaling its cell"}, "ground_state": {"method": "r²SCAN", "program": "dft", "energy_above_hull_meV_per_atom": 57}, "notes_on_the_results": {"notes": ["By their coarse meshes of k-points, the list's energies can be several meV off.", "Spins are opposed in half of the V1–V6 pairs at 2.52 Å and in half of the V2–V6 pairs at 2.58 Å.", "This is the lowest state found from 17 collinear starts. The list's distances and energies, per magnetic atom, are from rougher runs with fewer k-points, on the structure relaxed from parallel spins. With the two compared states relaxed and with the full k-points, this state lies 9.3 meV per magnetic atom below the state whose large V spins are parallel. The list leaves out the state without moments, which lies at +10.7. The atoms that count as magnetic here are 6/7 of the V.", "In its magnetic order, a distortion shifts atoms by up to 0.03 Å, which is averaged out in the structure that is given."]}}